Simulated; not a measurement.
{"formula": "Ca7TaSi2N9", "space_group": "P2_1/m", "property": "band gap", "method": {"name": "HSE06, without phonons or spin–orbit coupling, but for the values that name the coupling", "program": "dft", "known_error": "In our tests on 150 semiconductors to which it gave 1 to 4 eV, HSE06 missed the measured gap by 0.3 eV on average, and was up to about 1 eV too narrow in ionic ones."}, "notes": ["The change that spin–orbit coupling makes to the gap is from HSE06 made self-consistent with it."], "values": {"band_gap_eV": 3.3, "gap_type": "direct", "valence_top_at": "Γ", "conduction_bottom_at": "Γ", "least_direct_gap_eV": 3.3, "band_gap_with_spin_orbit_eV": 3.3, "least_direct_gap_with_spin_orbit_eV": 3.3}, "structure": {"cell": {"a": 6.024, "b": 9.882, "c": 8.957, "beta": 91.92}, "sites": [["Ca", "2e", 0.091, 0.25, 0.1994], ["Ca", "4f", 0.0683, 0.5775, 0.1694], ["Ca", "4f", 0.2481, 0.0784, 0.505], ["Ca", "4f", 0.4318, 0.5569, 0.8339], ["Ta", "2e", 0.7202, 0.25, 0.4395], ["Si", "2e", 0.3235, 0.25, 0.9378], ["Si", "2e", 0.5415, 0.25, 0.7225], ["N", "2e", 0.2474, 0.25, 0.7407], ["N", "2e", 0.443, 0.25, 0.3331], ["N", "2e", 0.6198, 0.25, 0.9157], ["N", "4f", 0.1158, 0.5987, 0.6572], ["N", "4f", 0.2325, 0.1005, 0.0178], ["N", "4f", 0.3645, 0.6109, 0.371]], "relaxed_in": "r²SCAN", "starting_structure": "a guess, made by putting other elements into another crystal's structure, and relaxing or resizing it with learned potentials"}, "ground_state": {"method": "r²SCAN", "program": "dft", "energy_above_hull_meV_per_atom": 0, "band_gap_eV": 2.54, "band_gap_with_spin_orbit_eV": 2.54, "magnetic_order": "none"}, "run_times": {"this_property": ["HSE06 single point with band energies (38 atoms, 24 k-points, bands at 5 k-points): 25 s on 32 vCPUs (AMD EPYC).", "HSE06 single point (38 atoms, 12 k-points): 21 s on 16 vCPUs (AMD EPYC).", "HSE06+SOC single point (38 atoms, 12 k-points): 81 s on 32 vCPUs (AMD EPYC).", "Together these used 62 vCPU-minutes."]}}